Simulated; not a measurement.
{"formula": "Cs2Cu3IrF12", "space_group": "R-3m", "property": "lattice thermal conductivity", "of": {"temperature_K": 300}, "method": {"name": "harmonic phonons by finite displacements in r²SCAN", "program": "Our DFT code for the forces and phonopy 4.13 for the interpolation, with our own scripts for the force constants and sums", "known_error": "In our tests of r²SCAN, 11 of 136 crystals with a measured structure had an imaginary mode, and in 7 crystals whose lowest mode was at 20i to 73i cm⁻¹, VASP's lay within 9 cm⁻¹ of it."}, "notes": ["Its magnetic state has less symmetry than its space group, as has any distortion that comes with it, which can split modes, and where it makes two kinds of one named point, the softer is listed.", "Wavevectors q are in the reciprocal axes of the conventional cell.", "The values leave out spin–orbit coupling.", "The remaining notes are on the crystal's structure and ground state.", "With spin–orbit coupling a gap in r²SCAN is usually too narrow, so it needn't be nearer the real one than the gap without.", "The magnetic orders were compared without spin–orbit coupling, which is strong on Ir, and can change which is lowest.", "r²SCAN can choose the wrong magnetic order, or give one to a crystal that really has none."], "caution": "Some of these results are doubtful; see the notes after them.", "values": {"conductivity_W_per_m_K": null}, "structure": {"cell": {"a": 7.08, "c": 20.05}, "sites": [["Cs", "6c", 0, 0, 0.3897], ["Cu", "9d", 0.5, 0, 0.5], ["Ir", "3a", 0, 0, 0], ["F", "18h", 0.1299, 0.8701, 0.1843], ["F", "18h", 0.1335, 0.8665, 0.9471]], "relaxed_in": "r²SCAN", "starting_structure": "a guess, made by putting other elements into another crystal's structure, and relaxing or resizing it with learned potentials"}, "ground_state": {"method": "r²SCAN", "program": "our DFT code", "energy_above_hull_meV_per_atom": 0, "magnetic_order": "ferrimagnetic", "kind_of_order_is_decided_in_this_method": false}, "notes_on_the_results": {"notes": ["No conductivity was calculated, since the Boltzmann equation needs every phonon to be real.", "There are imaginary modes at 2 of the 6 wavevectors that were calculated. The lowest calculated mode is 26i cm⁻¹ at q = (0, 1/2, 1). It has 90% of its kinetic energy on F and 10% on Cu, and moves the atoms mostly perpendicular to c. F moves furthest. So the crystal would distort at 0 K, unless zero-point motion prevents it. Heat can make such a structure stable, which harmonic phonons can't show.", "The remaining notes are on the crystal's structure and ground state.", "The magnetic order is undecided, since the states that were compared may fill their orbitals differently.", "In its magnetic order, a distortion strains the crystal by up to 0.8% and shifts atoms by up to 0.06 Å, which is averaged out in the structure that is given.", "Without a U, the gap in r²SCAN of a compound with moments on an open d shell can be several times too narrow."]}, "run_times": {"this_property": ["Our DFT code, r²SCAN single point, 147 runs (spin-polarised): from 32 s (18 atoms, 6×6×6 k-mesh) to 11 min (36 atoms, 108 k-points) on 16 vCPUs, summing to 11 h.", "Our DFT code, PBEsol+U single point, 4 runs (18 atoms, spin-polarised): from 18 s (3×3×3 k-mesh, light settings) to 29 s (36 k-points) on 4 vCPUs (Intel Xeon), summing to 92 s.", "Our DFT code, PBEsol+U single point (18 atoms, 135 k-points, spin-polarised): 42 s on 16 vCPUs (Intel Xeon).", "Our DFT code, PBEsol+U search for the lowest filling of the orbitals, 2 runs (18 atoms, 2×2×2 k-mesh, spin-polarised, light settings): 21 s to 2.1 min each on 4 vCPUs (Intel Xeon).", "Our DFT code, PBEsol+U relaxation (18 atoms, 36 k-points, spin-polarised, 6 steps): 21 s on 16 vCPUs (Intel Xeon).", "Our DFT code, PBEsol+U single point with band energies, 2 runs (18 atoms, 135 k-points, spin-polarised): 21 s (bands at 79 k-points) and 36 s (bands at 11 k-points) on 16 vCPUs (Intel Xeon).", "Our DFT code, PBEsol+U DFPT permittivity and Born charges with their ground state (18 atoms, 100 k-points, further k-points of its own for the field's response, spin-polarised): 85 s on 16 vCPUs (AMD EPYC).", "phonopy, phonon spectrum and thermal properties from given force constants (18 atoms): 21 s on 4 vCPUs (Intel Xeon).", "phonopy, phonon density of states from given force constants (18 atoms): 10 s on 4 vCPUs (Intel Xeon).", "Together these used 173 vCPU-hours."]}}